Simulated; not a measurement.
{"formula": "Ca3SeO6", "space_group": "P2_1/c", "property": "orbital make-up of the electronic states", "method": {"name": "r²SCAN, with Löwdin's projections of the states", "program": "our DFT code", "known_error": "In our tests on 61 crystals, our DFT code and VASP agreed within 0.05 eV on a centre and 1 point on a share nine times in ten, but another choice of orbitals often changes a share by 10 to 60% of itself, and typically moves a centre by 0.1 eV, or by 0.3 for an early metal's d and 0.7 for a metal's p."}, "notes": ["Our DFT code projects the states on free atoms' orbitals, made orthogonal by Löwdin's method, and our own script averages over energy, so counts and shares are approximate.", "A shell's centre is the mean energy of the middle 80% of its filled states, over all its element's atoms, and its marks are the means around their 10% and 90% points. Its count includes its share of the bonds, so a formally empty shell has one too.", "What a shell has below the lowest energy that is counted, as in the 2s bands of N, O and F, is left out, so its count can be short.", "Energies are from the valence-band top, and states are counted down to −12 eV. A shell may have gaps between its marks, so its centre is a mean and needn't be a level. Weight in a distant band can pull a mark far out, and the centre too.", "The shares of the highest filled and the lowest empty state are means over any states that are degenerate with them. Those within 0.3 eV can differ, since a flatter band nearby can outweigh that state.", "The rest of the states lies in shells that aren't named, such as most elements' outer s, or in no orbital, as between the atoms. Most metals' empty p shells aren't projected on, so their neighbours' counts and shares take in part of that weight.", "The empty d shell of Ca is projected on for the shares, and not for the counts.", "The d shell of Ca is wide enough to take in part of the neighbours' states, so its weight in the filled states can be too high.", "These states are calculated without spin–orbit coupling, which would split Se 4p.", "The remaining notes are on the crystal's structure and ground state.", "The gap in r²SCAN is typically 20 to 30% too narrow, by our tests."], "values": {"filled_shells": {"Se 4p": {"electrons_per_atom": 1.4, "centre_eV": -5.77, "lower_mark_eV": -6.0, "upper_mark_eV": -5.6}, "O 2p": {"electrons_per_atom": 5.1, "centre_eV": -1.98, "lower_mark_eV": -5.3, "upper_mark_eV": -0.3}}, "shares_within_0.3_eV_of_the_valence_band_top_percent": {"O 2p": 95, "Ca 3d": 3, "the rest": 1}, "shares_within_0.3_eV_of_the_conduction_band_bottom_percent": {"O 2p": 43, "Ca 3d": 23, "the rest": 35}, "shares_of_the_highest_filled_state_percent": {"O 2p": 97, "Ca 3d": 2, "the rest": 1}, "shares_of_the_lowest_empty_state_percent": {"O 2p": 39, "Ca 3d": 27, "the rest": 33}}, "structure": {"cell": {"a": 5.455, "b": 5.657, "c": 9.547, "beta": 125.02}, "sites": [["Ca", "2a", 0, 0, 0], ["Ca", "4e", 0.2328, 0.0532, 0.7474], ["Se", "2d", 0.5, 0, 0.5], ["O", "4e", 0.1885, 0.1764, 0.4562], ["O", "4e", 0.2712, 0.736, 0.4404], ["O", "4e", 0.3786, 0.0405, 0.2814]], "relaxed_in": "r²SCAN", "starting_structure": "a guess, made by putting other elements into another crystal's structure, and relaxing or resizing it with learned potentials"}, "ground_state": {"method": "r²SCAN", "program": "our DFT code", "energy_above_hull_meV_per_atom": 9, "magnetic_order": "none"}, "run_times": {"this_property": ["Our DFT code, r²SCAN single point with density of states, 2 runs (20 atoms, 100 k-points, 700-point k-mesh for the density of states): 29 to 33 s each on 16 vCPUs (AMD EPYC).", "Of these, the runs added for the analysis of the shells (methods run: r²SCAN) used 8.8 vCPU-minutes.", "Of these, the runs added for the analysis of the band edges (methods run: r²SCAN) used 7.7 vCPU-minutes.", "A calculation may also rest on runs that weren't added for it."]}}